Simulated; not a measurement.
{"series": "Paramagnetic defects on a site of Ge in quartz-type GeO₂, at the charge -1", "what_changes": "what is there (a small v is a vacancy)", "about": "These values are gathered from the members' own records, and the series may have further members that aren't given here. A pair of members is compared in the methods that have both. The methods disagree on it if two put it in opposite orders, each by more than any stated margin, and it's otherwise too close to tell if one is within that margin. Signs are counted likewise. A percentage is null where the mean size is within the margin. Agreement between methods doesn't show that they're right.", "quantities": [{"quantity": "the principal hyperfine coupling of ⁷³Ge, for the shell and along the axis where it's largest in HSE06, in MHz", "methods_and_checks": ["These are calculated by DFT in VASP, in HSE06, a dielectric-dependent PBE0, r²SCAN and PBEsol, all at HSE06's static structure, with no spin–orbit coupling. Even in the hybrids, a small isotropic part can be off by tens of per cent or more for that reason, as each record's tests on radicals show. Each cell has one k-point. For the same spin density a coupling goes as 1/S. Against measured couplings, HSE06's median error in size was 7% for nuclei other than transition-metal guests' own, which passed our check, and 39% for those, which missed it: d³ and d⁵ ions were too small, and the d⁷ and d⁸ ions of Co, Ni and Cu too large."], "members": [{"member": "Mg_Ge, S = 1/2"}, {"member": "v_Ge, S = 1/2", "note": "never the lowest charge. In PBEsol its spin has another shape than in HSE06, and is probably another state's.", "HSE06": 27.3, "DD-PBE0": 28.0, "r²SCAN": 27.8, "PBEsol": 25.8}]}, {"quantity": "the principal hyperfine coupling of ¹⁷O, for the shell and along the axis where it's largest in HSE06, in MHz", "methods_and_checks": ["These are calculated by DFT in VASP, in HSE06, a dielectric-dependent PBE0, r²SCAN and PBEsol, all at HSE06's static structure, with no spin–orbit coupling. Even in the hybrids, a small isotropic part can be off by tens of per cent or more for that reason, as each record's tests on radicals show. Each cell has one k-point. For the same spin density a coupling goes as 1/S. Against measured couplings, HSE06's median error in size was 7% for nuclei other than transition-metal guests' own, which passed our check, and 39% for those, which missed it: d³ and d⁵ ions were too small, and the d⁷ and d⁸ ions of Co, Ni and Cu too large."], "members": [{"member": "Mg_Ge, S = 1/2"}, {"member": "v_Ge, S = 1/2", "note": "never the lowest charge. In PBEsol its spin has another shape than in HSE06, and is probably another state's.", "HSE06": -313.0, "DD-PBE0": -321.0, "r²SCAN": -368.0, "PBEsol": 98.2}]}]}